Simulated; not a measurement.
{"property": "how strain changes a point defect's energies", "host": "wurtzite GaN", "formula": "GaN", "defect": "Sr on a site of Ga", "symbol": "Sr_Ga", "method": "Plane-wave PAW DFT, in a supercell of 300 sites with one k-point at Γ, Gaussian smearing of 0.01 eV and no symmetry, at 0 K and without vibrations, dispersion or spin–orbit coupling. Each charge starts from its own lowest site, structure and spin, which a search of many sites, rebonded shapes and random moves had found in r²SCAN and HSE06, without strain. HSE06 relaxed the atoms to 0.005 eV/Å without strain, and to 0.01 at each strain of the series. DD-r²SCAN and r²SCAN each moved the atoms again, without strain. Each method has its own lattice and elastic constants, and its cutoff's middle is 510 eV in HSE06, 570 eV in DD-r²SCAN and 570 eV in r²SCAN. DD-r²SCAN is a dielectric-dependent global hybrid on r²SCAN, whose 18.4% of exact exchange is the inverse of r²SCAN's optical permittivity. G₀W₀ gives only the slope of the host's gap, on r²SCAN's orbitals and lattice and among 6×6×2 k-points, and warned that its gap or screening isn't converged. Each relaxed cell was searched for lower electronic states, with an open shell's net spin held. A strained one starts from the unstrained structure and magnetic order, so another form may come lower under strain. Dipoles come from the stress less the perfect supercell's, averaged over the defect's own symmetry. Charged formation energies have Kumagai and Oba's correction, with r²SCAN's static permittivity and its slope in the strain. Their dipoles take the band edge's own slope, in place of the program's estimated offset.", "known_error": "Against measurements, and as a share of their mean size, HSE06 missed the volumes of 12 dopants in Si, Ge, GaAs and diamond by 20% on average, the pressure shifts of 16 levels in Si, Ge, GaAs and InP by 19%, and the traceless dipoles of 6 defects in Si and diamond by 26%, with every clear sign right. Most of those levels' shifts are largely the band's own. No other host was checked, and so no oxide or nitride.", "definitions": "Strain and stress are positive in tension. The conventional cell's a lies along x and its b in the plane of x and y, and tensors are listed as xx, yy, zz, yz, xz and xy. The elastic dipole is minus the formation energy's slope in the strain, with the atoms' chemical potentials fixed. The relaxation volume is that energy's slope in the pressure, where 1 Å³ is 6.24 meV/GPa. It's the crystal's change of volume at a fixed number of sites. An atom's listed neighbours are only its nearest, and may leave out bonds that are over about a tenth longer. A charged defect's values depend on where its electrons go, and have the Fermi level tied to the valence band's top unless they name the conduction band. Where a strain splits either edge, dipoles and slopes take its mean, while the series takes the highest valence state and the lowest conduction one. Under biaxial strain the crystal is a film on the named plane with a free face, and under uniaxial stress a bar along the named direction with free sides, both by linear elasticity. Slopes are for the printed orientation under each equivalent plane or direction. The series takes at each sign the one that lowers the energy most, as if the defect could turn. Each charge is oriented and turned by itself, so the difference of two charges' printed slopes needn't be a level's. The values hold only for the printed form and its copies under the host's symmetry. Any form on an unlike site or along an unlike bond (basal instead of along c, or the reverse) wasn't strained, though it can lie close in energy and have slopes of the other sign.", "notes": [], "host_crystal": {"space_group": "P6_3mc", "a_b_c_Å": {"HSE06": [3.185, 3.185, 5.178], "DD-r²SCAN": [3.171, 3.171, 5.157], "r²SCAN": [3.184, 3.184, 5.184]}, "volume_per_atom_Å3": {"HSE06": 11.37, "DD-r²SCAN": 11.23, "r²SCAN": 11.38}, "bulk_modulus_GPa": {"HSE06": 199, "DD-r²SCAN": 209, "r²SCAN": 196}, "elastic_constants_in_HSE06_GPa": {"C11": 368, "C12": 134, "C13": 96, "C33": 402, "C44": 101, "C66": 117}, "band_gap_eV": {"HSE06": 3.22, "DD-r²SCAN": 3.81, "r²SCAN": 2.37}, "gap_under_pressure_meV_per_GPa": {"HSE06": 38.6, "DD-r²SCAN": 37.6, "r²SCAN": 35.7, "G₀W₀": 46.2}, "dipole_to_add_per_unit_charge_for_the_conduction_band_in_HSE06_eV": [5.9, 5.9, 11.2, 0.0, 0.0, 0.0]}, "states": [{"charge": 1, "net_spin_μB": 2, "structure_in_HSE06": {"point_group_within_0.04_Å": "m", "in_words": "One Sr has 4 N at 2.30 to 2.34 Å and 9 Ga at 3.19 to 3.33 Å, and lies 0.18 Å from a site of Ga, which in the perfect crystal has 4 neighbours at a mean 1.95 Å. The host's other largest moves are N by 0.48 Å and N by 0.48 Å. The largest moments, in μB, are 0.67 on N, 0.67 on N and 0.14 on Sr.", "nearest_atoms_Å": ["Sr 0.00 0.00 0.00", "N 0.00 -2.22 -0.57", "N 0.00 -0.11 2.33", "N 1.99 1.04 -0.64", "N -1.99 1.04 -0.64", "Ga 1.66 0.85 -2.59", "Ga -1.66 0.85 -2.59", "Ga 0.00 -2.04 -2.46", "Ga 1.65 2.79 0.18", "Ga -1.65 2.79 0.18", "Ga 3.32 -0.15 0.18", "Ga -3.32 -0.15 0.18", "Ga -1.60 0.81 2.80", "Ga 1.60 0.81 2.80"]}, "Bader_charges_and_volumes_in_HSE06": "Sr +1.48 e and 15.6 Å³; the perfect host's Ga +1.69 e and 9.1 Å³; the perfect host's N -1.69 e and 13.7 Å³", "elastic_dipole_eV": {"HSE06": [21.7, 21.8, 17.1, -1.0, 0.0, 0.0], "DD-r²SCAN": [22.9, 22.7, 18.0, -1.2, 0.0, 0.0], "r²SCAN": [21.2, 21.2, 16.0, 0.0, 0.0, 0.0]}, "relaxation_volume_Å3": {"HSE06": 16.3, "DD-r²SCAN": 16.3, "r²SCAN": 15.9}, "relaxation_volume_with_the_Fermi_level_at_the_conduction_band_Å3": {"HSE06": 22.4, "DD-r²SCAN": 22.3, "r²SCAN": 21.6}, "slopes_of_the_formation_energy": {"meV_per_%_of_biaxial_strain": {"(0 0 1)": {"HSE06": -353, "DD-r²SCAN": -369, "r²SCAN": -348}}, "meV_per_%_of_strain_under_uniaxial_stress": {"[1 0 0]": {"HSE06": -119, "DD-r²SCAN": -125, "r²SCAN": -118}, "[1 1 0], [0 1 0]": {"HSE06": -120, "DD-r²SCAN": -124, "r²SCAN": -118}}}}, {"charge": 0, "net_spin_μB": 1, "structure_in_HSE06": {"point_group_within_0.04_Å": "m", "in_words": "One Sr has 4 N at 2.31 to 2.34 Å and 8 Ga at 3.18 to 3.26 Å, and lies 0.18 Å from a site of Ga, which in the perfect crystal has 4 neighbours at a mean 1.95 Å. The host's other largest moves are N by 0.54 Å, N by 0.32 Å and N by 0.32 Å. The largest moments, in μB, are 0.68 on N.", "nearest_atoms_Å": ["Sr 0.00 0.00 0.00", "N -1.99 1.00 -0.63", "N -0.13 -2.22 -0.63", "N 1.92 1.11 -0.70", "N -0.13 -0.07 2.34", "Ga 1.54 0.89 -2.64", "Ga 3.21 -0.10 0.13", "Ga -1.78 0.88 -2.51", "Ga 1.52 2.83 0.13", "Ga -0.13 -1.99 -2.51", "Ga 1.47 0.85 2.77", "Ga -1.78 2.72 0.10", "Ga 1.47 -2.91 0.10"]}, "Bader_charges_and_volumes_in_HSE06": "Sr +1.45 e and 15.5 Å³", "elastic_dipole_eV": {"HSE06": [20.6, 19.9, 17.0, -0.7, -1.1, 0.6], "DD-r²SCAN": [21.6, 20.8, 17.9, -0.7, -1.3, 0.7], "r²SCAN": [20.5, 19.5, 16.4, -0.6, -1.1, 0.8]}, "relaxation_volume_Å3": {"HSE06": 15.4, "DD-r²SCAN": 15.4, "r²SCAN": 15.4}, "slopes_of_the_formation_energy": {"meV_per_%_of_biaxial_strain": {"(0 0 1)": {"HSE06": -323, "DD-r²SCAN": -337, "r²SCAN": -323}}, "meV_per_%_of_strain_under_uniaxial_stress": {"[1 0 0], [1 1 0]": {"HSE06": -115, "DD-r²SCAN": -119, "r²SCAN": -115}, "[0 1 0]": {"HSE06": -100, "DD-r²SCAN": -102, "r²SCAN": -96}}}}, {"charge": -1, "net_spin_μB": 0, "structure_in_HSE06": {"point_group_within_0.1_Å": "3m", "in_words": "One Sr has 4 N at 2.32 to 2.35 Å and 12 Ga at 3.22 to 3.27 Å, and lies on a site of Ga, which in the perfect crystal has 4 neighbours at a mean 1.95 Å. The host's other largest moves are N by 0.39 Å, N by 0.39 Å, N by 0.39 Å and N by 0.36 Å.", "nearest_atoms_Å": ["Sr 0.00 0.00 0.00", "N 1.91 1.10 -0.73", "N -1.91 1.10 -0.73", "N 0.00 -2.21 -0.73", "N 0.00 0.00 2.35", "Ga 1.65 0.95 -2.59", "Ga -1.65 0.95 -2.59", "Ga 0.00 -1.91 -2.59", "Ga 3.25 0.03 0.02", "Ga -1.60 -2.83 0.02", "Ga 1.65 2.80 0.02", "Ga -1.65 2.80 0.02", "Ga -3.25 0.03 0.02", "Ga 1.60 -2.83 0.02", "Ga 0.00 -1.86 2.69", "Ga -1.61 0.93 2.69", "Ga 1.61 0.93 2.69"]}, "Bader_charges_and_volumes_in_HSE06": "Sr +1.44 e and 15.5 Å³", "elastic_dipole_eV": {"HSE06": [19.8, 19.8, 18.8, 0.0, 0.0, 0.0], "DD-r²SCAN": [20.6, 20.6, 19.7, 0.0, 0.0, 0.0], "r²SCAN": [19.3, 19.3, 18.7, 0.0, 0.0, 0.0]}, "relaxation_volume_Å3": {"HSE06": 15.7, "DD-r²SCAN": 15.6, "r²SCAN": 15.6}, "relaxation_volume_with_the_Fermi_level_at_the_conduction_band_Å3": {"HSE06": 9.5, "DD-r²SCAN": 9.5, "r²SCAN": 9.9}, "slopes_of_the_formation_energy": {"meV_per_%_of_biaxial_strain": {"(0 0 1)": {"HSE06": -305, "DD-r²SCAN": -316, "r²SCAN": -299}}, "meV_per_%_of_strain_under_uniaxial_stress": {"[1 0 0], [1 1 0], [0 1 0]": {"HSE06": -104, "DD-r²SCAN": -106, "r²SCAN": -101}}}}], "levels": [{"transition": "(+1/0)", "notes": ["In r²SCAN it lies outside the gap."], "above_the_valence_band_eV": {"HSE06": 0.27, "DD-r²SCAN": 0.55, "r²SCAN": -0.03}, "growth_of_its_distance_from_the_valence_band_meV_per_GPa": {"HSE06": -5, "DD-r²SCAN": -5, "r²SCAN": -3}, "growth_of_its_distance_from_the_conduction_band_meV_per_GPa": {"HSE06": 44, "DD-r²SCAN": 43, "r²SCAN": 39}}, {"transition": "(0/-1)", "above_the_valence_band_eV": {"HSE06": 0.78, "DD-r²SCAN": 1.08, "r²SCAN": 0.4}, "growth_of_its_distance_from_the_valence_band_meV_per_GPa": {"HSE06": 1, "DD-r²SCAN": 1, "r²SCAN": 2}, "growth_of_its_distance_from_the_conduction_band_meV_per_GPa": {"HSE06": 37, "DD-r²SCAN": 37, "r²SCAN": 34}}], "agreement_of_the_methods": "Each of the defect's volumes and slopes has 3 methods. Of the 16 that aren't close to zero, they agree on every sign, and their range is a median 5% of the largest size. They agree on the order of the charges' volumes.", "series_in_HSE06": {"hydrostatic_pressure": {"volume_change_%": [-1.5, 0.0, 1.5], "pressure_GPa": [3.09, 0.0, -2.88], "band_gap_eV": [3.341, 3.225, 3.11], "charge_+1": {"change_in_formation_energy_meV": [304, 0, -299], "the_same_at_the_conduction_band_meV": [420, 0, -414], "mean_distance_from_Sr_to_its_4_nearest_N_Å": [2.314, 2.326, 2.338]}, "charge_0": {"change_in_formation_energy_meV": [290, 0, -285], "mean_distance_from_Sr_to_its_4_nearest_N_Å": [2.309, 2.321, 2.334]}, "charge_-1": {"change_in_formation_energy_meV": [295, 0, -289], "mean_distance_from_Sr_to_its_4_nearest_N_Å": [2.318, 2.329, 2.341]}, "(+1/0)_above_the_valence_band_eV": [0.252, 0.266, 0.28], "(0/-1)_above_the_valence_band_eV": [0.786, 0.781, 0.778]}, "biaxial_strain_on_(0 0 1)": {"strain_%": [-2.0, -1.0, 0.0, 1.0, 2.0], "stress_GPa": [-9.77, -4.71, 0.0, 4.37, 8.4], "volume_change_per_unit_strain": 1.52, "band_gap_eV": [3.321, 3.282, 3.225, 3.094, 2.944], "rise_of_the_valence_top_beyond_its_mean_slope_meV": [15, 4, 0, 62, 137], "charge_+1": {"change_in_formation_energy_meV": [695, 351, 0, -295, -583], "the_same_at_the_conduction_band_meV": [791, 408, 0, -426, -864], "mean_distance_from_Sr_to_its_4_nearest_N_Å": [2.299, 2.312, 2.326, 2.341, 2.356]}, "charge_0": {"change_in_formation_energy_meV": [627, 319, 0, -326, -656], "mean_distance_from_Sr_to_its_4_nearest_N_Å": [2.295, 2.308, 2.321, 2.336, 2.35]}, "charge_-1": {"change_in_formation_energy_meV": [574, 297, 0, -370, -758], "mean_distance_from_Sr_to_its_4_nearest_N_Å": [2.305, 2.317, 2.329, 2.343, 2.357]}, "(+1/0)_above_the_valence_band_eV": [0.197, 0.234, 0.266, 0.235, 0.192], "(0/-1)_above_the_valence_band_eV": [0.728, 0.759, 0.781, 0.738, 0.68]}, "uniaxial_stress_along_[1 0 0]_unless_another_is_named": {"strain_%": [-1.0, 0.0, 1.0], "stress_GPa": [-3.15, 0.0, 3.02], "volume_change_per_unit_strain": 0.52, "band_gap_eV": [3.206, 3.225, 3.166], "rise_of_the_valence_top_beyond_its_mean_slope_meV": [39, 0, 36], "charge_+1": {"direction": ["[1 0 0]", null, "[1 1 0]"], "change_in_formation_energy_meV": [152, 0, -91], "the_same_at_the_conduction_band_meV": [133, 0, -150], "mean_distance_from_Sr_to_its_4_nearest_N_Å": [2.321, 2.326, 2.33]}, "charge_0": {"direction": ["[0 1 0]", null, "[1 0 0]"], "change_in_formation_energy_meV": [96, 0, -120], "mean_distance_from_Sr_to_its_4_nearest_N_Å": [2.317, 2.321, 2.326]}, "charge_-1": {"change_in_formation_energy_meV": [61, 0, -142], "mean_distance_from_Sr_to_its_4_nearest_N_Å": [2.325, 2.329, 2.334]}, "(+1/0)_above_the_valence_band_eV": [0.21, 0.266, 0.238], "(0/-1)_above_the_valence_band_eV": [0.747, 0.781, 0.759]}}, "run_times": ["HSE06 relaxation and search for lower states of the perfect supercell, in the DFT code (300 atoms): 44 s on one H100.", "HSE06 relaxation and search for lower states, in the DFT code, 3 runs (300 atoms): 47 to 55 s each on one H100.", "HSE06 relaxations and searches for lower states under strain of the perfect supercell, in the DFT code, 5 runs (300 atoms): 83 to 145 s each on one H200.", "HSE06 relaxations and searches for lower states under strain, in the DFT code, 3 runs (300 atoms): 324 to 383 s each on one H100.", "DD-r²SCAN relaxation and search for lower states of the perfect supercell, in the DFT code (300 atoms): 58 s on one H200.", "DD-r²SCAN relaxation and search for lower states, in the DFT code, 3 runs (300 atoms): 64 to 72 s each on one H100.", "r²SCAN relaxation and search for lower states of the perfect supercell, in the DFT code (300 atoms): 103 s on 32 vCPUs (AMD EPYC).", "r²SCAN relaxation and search for lower states, in the DFT code, 3 runs (300 atoms): 244 to 700 s each on 32 vCPUs (Intel Xeon)."]}